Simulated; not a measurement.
{"reaction": "AlH(CH3)2 + PH3 → AlH(CH3)(PH2) + CH4", "what": "Protolysis in the gas: the PH2 of PH3 takes the place of CH3 on Al, and that leaves with its H.", "about": "One reaction of two uncharged molecules in the gas. The first is a precursor for atomic layer or chemical vapour deposition, a fragment of one or the product of its earlier exchanges, and the other a co-reactant, etchant, by-product or radical that it may meet. Such reactions run where doses overlap, and are only analogues of those on a surface. The reaction was listed by rule, so the same pair may react faster in another way, and its molecules may never have been made. Each is taken as a monomer, though some, such as BH3 and many of Al's, dimerise. Formulas show which atoms are joined, and no multiple bonds.", "method": {"program": "PySCF 2.15.1, in Gaussian basis sets with density fitting. Elements beyond Kr have scalar-relativistic core potentials, and lighter ones no relativity.", "search": "The learned potential OrbMol-v2 searched each molecule's shapes, conformers and spins. It sought the path from random guesses with the bonds half made, and by drawing the free molecules together, and followed each saddle down on both sides. Isomers of one complex are taken to interconvert freely.", "structures": "The lowest few forms of each molecule and the lowest path's saddles were relaxed in ωB97X-D3(BJ), in def2-TZVP with def2-SVP on C and H. So were that path's intermediates, and the reactants' complex and the deepest one where the potential binds them by over 34 kJ/mol, in one whole spin. That functional also gave the harmonic vibrations (by finite differences), the dipoles, the Mayer bond orders and the Hirshfeld charges, whose free atoms are spherical, spin-restricted Hartree–Fock ones.", "energies": "Single points on those structures in def2-TZVPD, with no counterpoise correction. ωB97M-V is the main method, and each molecule has the spin that is lowest in it. Open shells are unrestricted, and so is a singlet saddle, pair's complex or molecule with a partly filled d shell, where ωB97X-D3(BJ) finds that lower. Those states were tested for stability only in that functional, from which the others start. The d⁰ molecules of Cr, Ru and Os were tested too, unless a doubt says otherwise, but are taken as open shells only where all four functionals prefer that by 8 kJ/mol or more, since exact exchange favours it. Other singlet molecules are restricted and untested. r²SCAN has no exact exchange, and usually puts barriers too low. Spin–orbit coupling is left out, but for the levels of free O, OH and halogen atoms, which are from separate first-order PBE0 runs in our DFT code.", "CCSD(T)": "On restricted Hartree–Fock orbitals with a frozen core, in def2-TZVPP, plus MP2's change on going to def2-QZVPP. It isn't extrapolated to a complete basis. Transition metals' outer s and p shells, and the d shells of Ga to Br and In to I, are correlated in these valence bases with no counterpoise correction, which overbinds their saddles and complexes (by up to 26 kJ/mol, or 39%, in a few tests in MP2).", "thermal_terms": "Ideal gases at 1 bar, of rigid rotors with unscaled harmonic vibrations, each in one conformer. The entropy of modes under about 100 cm⁻¹ is damped by Grimme's formula. All the methods share these terms.", "rates": "Transition-state theory from the free reactants over each saddle, with Eckart's tunnelling. That is in series with their meeting, as hard spheres 5 Å across, and with the products' parting, by detailed balance with such a meeting (or for a single product, with its falling apart at kT/h). They're forward rates, in the limit of high pressure, with any complex in a steady state. An error of 10 kJ/mol changes one eightfold at 300 °C. The shared entropies' error can be tenfold too, and isn't in the spread."}, "known_errors": ["Against measurements on small molecules, ωB97M-V missed three of our five marks. Its reaction enthalpies are off by 7 kJ/mol on average (8%) in 27 cases with no transition metal, which passed, and by 20 (24%) in 14 with one, which missed. Its 16 rates of abstraction are off threefold on average, which passed. Its 12 other rates are off twentyfold, and their changes between like cases by 106%, which missed. The worst are its only two of transition metals: Ti(NMe2)4 with NH3 is ten million times too slow, for no known reason, and Fe(CO)4 with H2, which changes spin, 20,000 times too fast. Its 20 activation energies are off by 7 kJ/mol (42%), which missed. In that order CCSD(T), which lacks that Ti case, is off by 6%, 16%, elevenfold, eightfold and 21%. Four more cases have no calculated rate. Nearly all the rates are of silanes and germanes, and none is of Mo, W, Ru, Rh or Ir, nor of an exchange between centres, a silylation, an addition to an oxo or a transfer of O.", "In 47 random cases with a rate, most of them small, a separate search from other random starts gave one over ten times higher in 1 (2%), by 300,000 times, and over ten times lower in 2.", "DFT refines only the potential's lowest saddle for a stage, unless that fails. "], "molecules": {"AlH(CH3)2": {"spin": "singlet", "reacting_bonds": ["Al–C 1.95 Å, order 1.06"], "charges_e": ["Al +0.55"], "dipole_D": 0.75, "symmetry_number": 2}, "PH3": {"spin": "singlet", "reacting_bonds": ["H–P 1.42 Å, order 0.98"], "dipole_D": 0.72, "symmetry_number": 3}, "AlH(CH3)(PH2)": {"spin": "singlet", "reacting_bonds": ["Al–P 2.31 Å, order 1.07"], "charges_e": ["Al +0.48"], "dipole_D": 1.34, "symmetry_number": 1}, "CH4": {"spin": "singlet", "reacting_bonds": ["H–C 1.10 Å, order 1.00"], "dipole_D": 0.0, "symmetry_number": 12}}, "reaction_enthalpy_at_298_K_kJ_mol": {"ωB97M-V": -45.4, "PW6B95-D3(BJ)": -52.7, "PBE0-D3(BJ)": -55.4, "r²SCAN-D4": -53.8, "CCSD(T)": -50.1, "range": "10.0 kJ/mol, 19% of their mean size", "signs": "agree"}, "of_which_zero_point_kJ_mol": 7.7, "reaction_entropy_at_298_K_J_mol_K": -7.7, "ωB97M-V_reaction_free_energy_at_1_bar_kJ_mol": {"100 °C": -42.8, "200 °C": -42.4, "300 °C": -42.1, "400 °C": -41.8}, "paths": [{"whole_spin": "singlet", "tries": 192, "path": "The lowest found. A lower one may exist.", "stages": [{"saddle_between": "the reactants' complex and the products' complex, by descents in DFT", "imaginary_mode_cm-1": "1304i", "enthalpy_over_the_free_reactants_at_298_K_kJ_mol": {"ωB97M-V": 92.5, "PW6B95-D3(BJ)": 78.0, "PBE0-D3(BJ)": 61.9, "r²SCAN-D4": 55.9, "CCSD(T)": 91.1, "range": "36.6 kJ/mol, 48% of their mean size", "signs": "agree"}, "of_which_zero_point_kJ_mol": 3.8, "entropy_at_298_K_J_mol_K": -151.9, "parting": ["Al–C 2.10 Å, order 0.67", "H–P 1.77 Å, order 0.45"], "forming": ["Al–P 2.49 Å, order 0.54", "H–C 1.53 Å, order 0.29"], "other_bonds_between_the_two": ["Al–H 1.71 Å, order 0.24"], "charge_on_the_first_reactants_atoms_e": -0.01, "structure_Å": "Al 0.00 0.00 0.00; C 1.82 0.19 1.04; H 1.38 -0.38 1.89; H 2.10 1.17 1.44; H 2.71 -0.36 0.73; C -1.35 1.17 0.78; H -1.68 0.80 1.76; H -0.95 2.19 0.93; H -2.24 1.25 0.14; H -0.14 -1.49 -0.51; P 0.93 1.24 -1.95; H 1.48 2.47 -1.52; H 2.14 0.64 -2.39; H 1.52 0.71 -0.36"}], "lowest_complexes_found": [{"what": "the reactants' complex", "enthalpy_over_the_free_reactants_at_298_K_kJ_mol": {"ωB97M-V": -42.0, "PW6B95-D3(BJ)": -47.2, "PBE0-D3(BJ)": -53.2, "r²SCAN-D4": -51.0, "range": "11.2 kJ/mol, 23% of their mean size", "signs": "agree"}, "entropy_at_298_K_J_mol_K": -138.9, "parting": ["Al–C 1.97 Å, order 1.04", "H–P 1.41 Å, order 0.96"], "forming": ["Al–P 2.54 Å, order 0.42", "H–C 3.90 Å, order 0.00"], "charge_on_the_first_reactants_atoms_e": -0.28}]}], "rates": {"°C": [100, 200, 300, 400], "log10_rate_constant_cm3_per_molecule_and_s": {"ωB97M-V": [-26.7, -23.9, -22.0, -20.7], "PW6B95-D3(BJ)": [-24.6, -22.3, -20.7, -19.5], "PBE0-D3(BJ)": [-22.4, -20.6, -19.3, -18.3], "r²SCAN-D4": [-21.6, -19.9, -18.7, -17.8], "CCSD(T)": [-26.5, -23.8, -21.9, -20.6], "range": [5.1, 4.0, 3.3, 2.9]}, "ωB97M-V_log10_chance_per_collision": [-17.4, -14.7, -12.8, -11.5], "ωB97M-V_limited_at_300_°C_by": "a saddle", "ωB97M-V_tunnelling_factor_at_the_highest_saddle": [3.7, 2.1, 1.6, 1.4]}, "run_times": ["search over shapes, conformers and spins, with the learned potential OrbMol-v2, 4 runs (4 to 10 atoms): 9 to 18 s each on 4 vCPUs (AMD EPYC, Intel Xeon).", "ωB97X-D3(BJ) relaxations and vibrations, and single points in four functionals, in PySCF, 4 runs (4 to 10 atoms): 15 to 165 s each on 4 vCPUs (AMD EPYC, Intel Xeon).", "search for a reaction's path, with the learned potential OrbMol-v2, 2 runs (14 atoms): 170 to 511 s each on 16 vCPUs (AMD EPYC, Intel Xeon).", "ωB97X-D3(BJ) saddle search and vibrations, and single points in four functionals, in PySCF (14 atoms): 657 s on 8 vCPUs (Intel Xeon).", "ωB97X-D3(BJ) relaxation of a complex, its vibrations, and single points in four functionals, in PySCF (14 atoms): 179 s on 8 vCPUs (AMD EPYC).", "CCSD(T) in a triple-zeta basis, and MP2 in that and a quadruple-zeta one, in PySCF (14 atoms): 840 s on 8 vCPUs (AMD EPYC).", "CCSD(T) in a triple-zeta basis, and MP2 in that and a quadruple-zeta one, in PySCF, 4 runs (4 to 10 atoms): 7 to 169 s each on 4 vCPUs (AMD EPYC, Intel Xeon)."]}